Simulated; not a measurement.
{"formula": "RaSi2O2N2", "space_group": "Pbcn", "property": "orbital make-up of the electronic states", "method": {"name": "r²SCAN, with Löwdin's projections of the states", "program": "our DFT code", "known_error": "In our tests on 61 crystals, our DFT code and VASP agreed within 0.05 eV on a centre and 1 point on a share nine times in ten, but another choice of orbitals often changes a share by 10 to 60% of itself, and typically moves a centre by 0.1 eV, or by 0.3 for an early metal's d and 0.7 for a metal's p."}, "notes": ["Our DFT code projects the states on free atoms' orbitals, made orthogonal by Löwdin's method, and our own script averages over energy, so counts and shares are approximate.", "A shell's centre is the mean energy of the middle 80% of its filled states, over all its element's atoms, and its marks are the means around their 10% and 90% points. Its count includes its share of the bonds, so a formally empty shell has one too.", "What a shell has below the lowest energy that is counted, as in the 2s bands of N, O and F, is left out, so its count can be short.", "Energies are from the valence-band top, and states are counted down to −12 eV. A shell may have gaps between its marks, so its centre is a mean and needn't be a level. Weight in a distant band can pull a mark far out, and the centre too.", "The shares of the highest filled and the lowest empty state are means over any states that are degenerate with them. Those within 0.3 eV can differ, since a flatter band nearby can outweigh that state.", "The rest of the states lies in shells that aren't named, such as most elements' outer s, or in no orbital, as between the atoms. Most metals' empty p shells aren't projected on, so their neighbours' counts and shares take in part of that weight.", "The empty d shell of Ra is projected on for the shares, and not for the counts.", "The d shell of Ra is wide enough to take in part of the neighbours' states, so its weight in the filled states can be too high.", "The values leave out spin–orbit coupling.", "The remaining notes are on the crystal's structure and ground state.", "Nearly all the compounds of Ra from which the hull is built are copies of like elements' compounds, so a missing competing phase is likelier than usual.", "The gap in r²SCAN is typically 20 to 30% too narrow, by our tests."], "structure": {"cell": {"a": 14.582, "b": 5.412, "c": 4.886}, "sites": [["Ra", "4c", 0, 0.2444, 0.25], ["Si", "8d", 0.2016, 0.3415, 0.7014], ["O", "8d", 0.0953, 0.2713, 0.7508], ["N", "8d", 0.2238, 0.3706, 0.3504]], "relaxed_in": "r²SCAN", "starting_structure": "a guess, made by putting other elements into another crystal's structure, with its cell estimated from like compounds, by learned potentials and a fit to DFT's volumes"}, "values": {"filled_shells": {"Si 3p": {"electrons_per_atom": 1.1, "centre_eV": -4.45, "lower_mark_eV": -7.2, "upper_mark_eV": -2.3}, "O 2p": {"electrons_per_atom": 5.3, "centre_eV": -2.33, "lower_mark_eV": -4.9, "upper_mark_eV": -0.9}, "N 2p": {"electrons_per_atom": 4.6, "centre_eV": -3.41, "lower_mark_eV": -7.3, "upper_mark_eV": -0.5}}, "shares_within_0.3_eV_of_the_valence_band_top_percent": {"N 2p": 71, "O 2p": 22, "Ra 6d": 2, "Si 3p": 1, "the rest": 4}, "shares_within_0.3_eV_of_the_conduction_band_bottom_percent": {"Ra 6d": 96, "O 2p": 1, "Si 3p": 1, "the rest": 2}, "shares_of_the_highest_filled_state_percent": {"N 2p": 82, "O 2p": 13, "Si 3p": 1, "the rest": 4}, "shares_of_the_lowest_empty_state_percent": {"Ra 6d": 97, "O 2p": 1, "Si 3p": 1, "the rest": 1}}, "ground_state": {"method": "r²SCAN", "program": "our DFT code", "energy_above_hull_meV_per_atom": 0, "magnetic_order": "none"}, "run_times": {"this_property": ["Our DFT code, r²SCAN single point with density of states, 2 runs (28 atoms, 75 k-points, 480-point k-mesh for the density of states): 33 to 65 s each on 16 vCPUs.", "Of these, the runs added for the analysis of the shells (methods run: r²SCAN) used 17 vCPU-minutes.", "Of these, the runs added for the analysis of the band edges (methods run: r²SCAN) used 8.8 vCPU-minutes.", "A calculation may also rest on runs that weren't added for it."]}}